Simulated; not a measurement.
{"reaction": "TiBr4 + HI → TiBr3I + HBr", "what": "Protolysis in the gas: the I of HI takes the place of Br on Ti, and that leaves with its H.", "about": "One reaction of two uncharged molecules in the gas. The first is a precursor for atomic layer or chemical vapour deposition, a fragment of one or the product of its earlier exchanges, and the other a co-reactant, etchant, by-product or radical that it may meet. Such reactions run where doses overlap, and are only analogues of those on a surface. The reaction was listed by rule, so the same pair may react faster in another way, and its molecules may never have been made. Each is taken as a monomer, though some, such as BH3 and many of Al's, dimerise. Formulas show which atoms are joined, and no multiple bonds.", "method": {"program": "PySCF 2.15.1, in Gaussian basis sets with density fitting. Elements beyond Kr have scalar-relativistic core potentials, and lighter ones no relativity.", "search": "The learned potential OrbMol-v2 searched each molecule's shapes, conformers and spins. It sought the path from random guesses with the bonds half made, and by drawing the free molecules together, and followed each saddle down on both sides. Isomers of one complex are taken to interconvert freely.", "structures": "The lowest few forms of each molecule and the lowest path's saddles were relaxed in ωB97X-D3(BJ), in def2-TZVP with def2-SVP on C and H. So were that path's intermediates, and the reactants' complex and the deepest one where the potential binds them by over 34 kJ/mol, in one whole spin. That functional also gave the harmonic vibrations (by finite differences), the dipoles, the Mayer bond orders and the Hirshfeld charges, whose free atoms are spherical, spin-restricted Hartree–Fock ones.", "energies": "Single points on those structures in def2-TZVPD, with no counterpoise correction. ωB97M-V is the main method, and each molecule has the spin that is lowest in it. Open shells are unrestricted, and so is a singlet saddle, pair's complex or molecule with a partly filled d shell, where ωB97X-D3(BJ) finds that lower. Those states were tested for stability only in that functional, from which the others start. The d⁰ molecules of Cr, Ru and Os were tested too, unless a doubt says otherwise, but are taken as open shells only where all four functionals prefer that by 8 kJ/mol or more, since exact exchange favours it. Other singlet molecules are restricted and untested. r²SCAN has no exact exchange, and usually puts barriers too low. Spin–orbit coupling is left out, but for the levels of free O, OH and halogen atoms, which are from separate first-order PBE0 runs in our DFT code.", "CCSD(T)": "On restricted Hartree–Fock orbitals with a frozen core, in def2-TZVPP, plus MP2's change on going to def2-QZVPP. It isn't extrapolated to a complete basis. Transition metals' outer s and p shells, and the d shells of Ga to Br and In to I, are correlated in these valence bases with no counterpoise correction, which overbinds their saddles and complexes (by up to 26 kJ/mol, or 39%, in a few tests in MP2).", "thermal_terms": "Ideal gases at 1 bar, of rigid rotors with unscaled harmonic vibrations, each in one conformer. The entropy of modes under about 100 cm⁻¹ is damped by Grimme's formula. All the methods share these terms.", "rates": "Transition-state theory from the free reactants over each saddle, with Eckart's tunnelling. That is in series with their meeting, as hard spheres 5 Å across, and with the products' parting, by detailed balance with such a meeting (or for a single product, with its falling apart at kT/h). They're forward rates, in the limit of high pressure, with any complex in a steady state. An error of 10 kJ/mol changes one eightfold at 300 °C. The shared entropies' error can be tenfold too, and isn't in the spread."}, "known_errors": ["Against measurements on small molecules, ωB97M-V missed three of our five marks. Its reaction enthalpies are off by 7 kJ/mol on average (8%) in 27 cases with no transition metal, which passed, and by 20 (24%) in 14 with one, which missed. Its 16 rates of abstraction are off threefold on average, which passed. Its 12 other rates are off twentyfold, and their changes between like cases by 106%, which missed. The worst are its only two of transition metals: Ti(NMe2)4 with NH3 is ten million times too slow, for no known reason, and Fe(CO)4 with H2, which changes spin, 20,000 times too fast. Its 20 activation energies are off by 7 kJ/mol (42%), which missed. In that order CCSD(T), which lacks that Ti case, is off by 6%, 16%, elevenfold, eightfold and 21%. Four more cases have no calculated rate. Nearly all the rates are of silanes and germanes, and none is of Mo, W, Ru, Rh or Ir, nor of an exchange between centres, a silylation, an addition to an oxo or a transfer of O.", "In 47 random cases with a rate, most of them small, a separate search from other random starts gave one over ten times higher in 1 (2%), by 300,000 times, and over ten times lower in 2.", "DFT refines only the potential's lowest saddle for a stage, unless that fails. "], "molecules": {"TiBr4": {"spin": "singlet", "reacting_bonds": ["Ti–Br 2.30 Å, order 1.24"], "dipole_D": 0.0, "symmetry_number": 12}, "HI": {"spin": "singlet", "reacting_bonds": ["H–I 1.61 Å, order 0.99"], "dipole_D": 0.51, "symmetry_number": 1}, "TiBr3I": {"spin": "singlet", "reacting_bonds": ["Ti–I 2.49 Å, order 1.33"], "dipole_D": 0.38, "symmetry_number": 3}, "HBr": {"spin": "singlet", "reacting_bonds": ["H–Br 1.42 Å, order 0.99"], "dipole_D": 0.95, "symmetry_number": 1}}, "reaction_enthalpy_at_298_K_kJ_mol": {"ωB97M-V": 13.1, "PBE0-D3(BJ)": 8.6, "r²SCAN-D4": 10.9, "CCSD(T)": 6.6, "range": "6.5 kJ/mol, 66% of their mean size", "signs": "agree"}, "of_which_zero_point_kJ_mol": 1.3, "reaction_entropy_at_298_K_J_mol_K": 9.6, "ωB97M-V_reaction_free_energy_at_1_bar_kJ_mol": {"100 °C": 9.7, "200 °C": 8.9, "300 °C": 8.1, "400 °C": 7.4}, "paths": [{"whole_spin": "singlet", "tries": 192, "path": "The lowest found. A lower one may exist.", "stages": [{"saddle_between": "the reactants' complex and the products' complex, by descents in DFT", "imaginary_mode_cm-1": "549i", "enthalpy_over_the_free_reactants_at_298_K_kJ_mol": {"ωB97M-V": 72.7, "PW6B95-D3(BJ)": 54.6, "PBE0-D3(BJ)": 47.0, "r²SCAN-D4": 50.2, "CCSD(T)": 63.0, "range": "25.7 kJ/mol, 45% of their mean size", "signs": "agree"}, "of_which_zero_point_kJ_mol": -3.7, "entropy_at_298_K_J_mol_K": -123.2, "parting": ["Ti–Br 2.57 Å, order 0.73", "H–I 1.82 Å, order 0.54"], "forming": ["Ti–I 2.81 Å, order 0.71", "H–Br 1.73 Å, order 0.39"], "charge_on_the_first_reactants_atoms_e": -0.07, "structure_Å": "Ti 0.00 0.00 0.00; Br 0.36 -2.31 -1.08; Br 1.91 0.39 1.19; Br -1.15 2.02 -0.08; Br -1.41 -1.09 1.50; I 0.94 0.65 -2.56; H 0.91 -1.14 -2.24"}]}], "rates": {"°C": [100, 200, 300, 400], "log10_rate_constant_cm3_per_molecule_and_s": {"ωB97M-V": [-23.0, -20.7, -19.1, -18.0], "PBE0-D3(BJ)": [-19.4, -17.8, -16.8, -16.0], "r²SCAN-D4": [-19.8, -18.2, -17.1, -16.3], "CCSD(T)": [-21.6, -19.6, -18.2, -17.3], "range": [3.6, 2.9, 2.3, 2.0]}, "ωB97M-V_log10_chance_per_collision": [-13.3, -11.1, -9.6, -8.5], "ωB97M-V_limited_at_300_°C_by": "a saddle", "ωB97M-V_tunnelling_factor_at_the_highest_saddle": [1.2, 1.1, 1.1, 1.1]}, "doubts": ["Some of these results are doubtful; see the notes after them."], "notes_on_the_results": {"doubts": ["TiBr3I didn't converge in PW6B95-D3(BJ)."]}, "run_times": ["search over shapes, conformers and spins, with the learned potential OrbMol-v2, 4 runs (2 to 5 atoms): 7 to 21 s each on 4 vCPUs (AMD EPYC, Intel Xeon).", "ωB97X-D3(BJ) relaxations and vibrations, and single points in four functionals, in PySCF, 2 runs (5 atoms): 581 to 1,258 s each on 8 vCPUs (AMD EPYC).", "ωB97X-D3(BJ) relaxations and vibrations, and single points in four functionals, in PySCF, 2 runs (2 atoms): 10 to 11 s each on 4 vCPUs (AMD EPYC).", "search for a reaction's path, with the learned potential OrbMol-v2, 2 runs (7 atoms): 88 to 175 s each on 16 vCPUs (AMD EPYC).", "ωB97X-D3(BJ) saddle search and vibrations, and single points in four functionals, in PySCF (7 atoms): 3,931 s on 8 vCPUs (AMD EPYC).", "CCSD(T) in a triple-zeta basis, and MP2 in that and a quadruple-zeta one, in PySCF (7 atoms): 2,955 s on 32 vCPUs (AMD EPYC).", "CCSD(T) in a triple-zeta basis, and MP2 in that and a quadruple-zeta one, in PySCF, 2 runs (5 atoms): 789 to 996 s each on 16 vCPUs (AMD EPYC).", "CCSD(T) in a triple-zeta basis, and MP2 in that and a quadruple-zeta one, in PySCF, 2 runs (2 atoms): 5 to 6 s each on 4 vCPUs (AMD EPYC)."]}